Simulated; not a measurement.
{"series": "Ordered monolayers: R–PO(OH)₂ → RPO₃H* + ½ H₂; bare Ta(110); 5.21 molecules per nm²", "what_changes": "the tail", "about": "These values are gathered from the members' own records, and the series may have further members that aren't given here. A pair of members is compared in the methods that have both. The methods disagree on it if two put it in opposite orders, each by more than any stated margin, and it's otherwise too close to tell if one is within that margin. Signs are counted likewise. A percentage is null where the mean size is within the margin. Agreement between methods doesn't show that they're right.", "quantities": [{"quantity": "the energy of the equation, per molecule, in eV", "methods_and_checks": ["Plane-wave PAW DFT in VASP 6.6.1, at 0 K with no vibrations. rev-vdW-DF2 relaxed the structures, and r²SCAN+rVV10, optB88-vdW and BEEF-vdW are single points on those. These calculations missed our marks against measured monolayers, as their changes of work function are off by 69 to 87%, mostly too negative, and their energies are unchecked. A second, harder search of 55 random layers found a packing over 0.1 eV lower for 3 of them, by up to 0.3 eV (16%). It moved their changes of work function, which depend strongly on the packing, by about 0.14 eV (12%) on average, and by up to 1.6 eV."], "members": [{"member": "R = ethyl", "rev-vdW-DF2": -3.02, "r²SCAN+rVV10": -3.29, "optB88-vdW": -3.2, "BEEF-vdW": -2.44}, {"member": "R = butyl", "rev-vdW-DF2": -3.2, "r²SCAN+rVV10": -3.48, "optB88-vdW": -3.46, "BEEF-vdW": -2.59}, {"member": "R = phenyl", "note": "Not every molecule has a bond to the face, going by distances. A ring has leant over, and binds the metal through its own carbons, so its values are unlike an upright layer's, which in BEEF-vdW is often the lower. A proton has passed between the cell's heads, which hold 0 and 2 acidic H, so the equation gives only their average form.", "rev-vdW-DF2": -3.07, "r²SCAN+rVV10": -3.45, "optB88-vdW": -3.09, "BEEF-vdW": -2.34}, {"member": "R = benzyl", "rev-vdW-DF2": -2.86, "r²SCAN+rVV10": -3.17, "optB88-vdW": -3.14, "BEEF-vdW": -2.02}, {"member": "R = octyl", "rev-vdW-DF2": -3.56, "r²SCAN+rVV10": -3.84, "optB88-vdW": -3.95, "BEEF-vdW": -2.87}, {"member": "R = 11-aminoundecyl", "rev-vdW-DF2": -3.91, "r²SCAN+rVV10": -4.21, "optB88-vdW": -4.43, "BEEF-vdW": -3.1}, {"member": "R = 11-hydroxyundecyl", "rev-vdW-DF2": -3.82, "r²SCAN+rVV10": -4.09, "optB88-vdW": -4.33, "BEEF-vdW": -3.05}, {"member": "R = undec-10-enyl", "rev-vdW-DF2": -3.63, "r²SCAN+rVV10": -3.89, "optB88-vdW": -4.15, "BEEF-vdW": -3.01}, {"member": "R = undecyl", "rev-vdW-DF2": -3.82, "r²SCAN+rVV10": -4.12, "optB88-vdW": -4.33, "BEEF-vdW": -3.07}, {"member": "R = biphenyl-4-yl", "note": "A proton has passed between the cell's heads, which hold 0 and 2 acidic H, so the equation gives only their average form.", "rev-vdW-DF2": -3.09, "r²SCAN+rVV10": -3.43, "optB88-vdW": -3.5, "BEEF-vdW": -2.18}, {"member": "R = dodecyl", "rev-vdW-DF2": -3.92, "r²SCAN+rVV10": -4.21, "optB88-vdW": -4.45, "BEEF-vdW": -3.13}, {"member": "R = octadecyl", "rev-vdW-DF2": -4.46, "r²SCAN+rVV10": -4.75, "optB88-vdW": -5.21, "BEEF-vdW": -3.56}], "agreement": {"margin": 0.1, "all methods": {"on_each_member's_sign": {"agree": 12, "disagree": 0}, "on_each_pair's_order": {"agree": 49, "disagree": 3, "too_close_to_tell": 14}}, "r²SCAN+rVV10 against rev-vdW-DF2": {"on_each_member's_sign": {"agree": 12, "disagree": 0}, "on_each_pair's_order": {"agree": 54, "disagree": 0, "too_close_to_tell": 12}, "mean_difference": -0.298, "mean_absolute_difference_as_percent_of_the_mean_size": 8.4, "mean_absolute_difference_in_changes_between_members_as_percent_of_their_mean_size": 6.4}, "optB88-vdW against rev-vdW-DF2": {"on_each_member's_sign": {"agree": 12, "disagree": 0}, "on_each_pair's_order": {"agree": 53, "disagree": 0, "too_close_to_tell": 13}, "mean_difference": -0.407, "mean_absolute_difference_as_percent_of_the_mean_size": 11.5, "mean_absolute_difference_in_changes_between_members_as_percent_of_their_mean_size": 39.5}, "BEEF-vdW against rev-vdW-DF2": {"on_each_member's_sign": {"agree": 12, "disagree": 0}, "on_each_pair's_order": {"agree": 53, "disagree": 0, "too_close_to_tell": 13}, "mean_difference": 0.75, "mean_absolute_difference_as_percent_of_the_mean_size": 21.2, "mean_absolute_difference_in_changes_between_members_as_percent_of_their_mean_size": 23.1}}}, {"quantity": "the change of work function, in eV", "methods_and_checks": ["Plane-wave PAW DFT in VASP 6.6.1, at 0 K with no vibrations. rev-vdW-DF2 relaxed the structures, and r²SCAN+rVV10, optB88-vdW and BEEF-vdW are single points on those. These calculations missed our marks against measured monolayers, as their changes of work function are off by 69 to 87%, mostly too negative, and their energies are unchecked. A second, harder search of 55 random layers found a packing over 0.1 eV lower for 3 of them, by up to 0.3 eV (16%). It moved their changes of work function, which depend strongly on the packing, by about 0.14 eV (12%) on average, and by up to 1.6 eV."], "members": [{"member": "R = ethyl", "rev-vdW-DF2": -2.82, "r²SCAN+rVV10": -3.04, "optB88-vdW": -2.8, "BEEF-vdW": -2.75}, {"member": "R = butyl", "rev-vdW-DF2": -2.8, "r²SCAN+rVV10": -3.0, "optB88-vdW": -2.77, "BEEF-vdW": -2.73}, {"member": "R = phenyl", "note": "Not every molecule has a bond to the face, going by distances. A ring has leant over, and binds the metal through its own carbons, so its values are unlike an upright layer's, which in BEEF-vdW is often the lower. A proton has passed between the cell's heads, which hold 0 and 2 acidic H, so the equation gives only their average form.", "rev-vdW-DF2": -0.66, "r²SCAN+rVV10": -0.79, "optB88-vdW": -0.61, "BEEF-vdW": -0.53}, {"member": "R = benzyl", "rev-vdW-DF2": -2.54, "r²SCAN+rVV10": -2.75, "optB88-vdW": -2.52, "BEEF-vdW": -2.49}, {"member": "R = octyl", "rev-vdW-DF2": -2.78, "r²SCAN+rVV10": -2.98, "optB88-vdW": -2.75, "BEEF-vdW": -2.71}, {"member": "R = 11-aminoundecyl", "rev-vdW-DF2": -3.08, "r²SCAN+rVV10": -3.31, "optB88-vdW": -3.04, "BEEF-vdW": -2.93}, {"member": "R = 11-hydroxyundecyl", "rev-vdW-DF2": -1.87, "r²SCAN+rVV10": -2.1, "optB88-vdW": -1.84, "BEEF-vdW": -1.8}, {"member": "R = undec-10-enyl", "rev-vdW-DF2": -2.34, "r²SCAN+rVV10": -2.54, "optB88-vdW": -2.31, "BEEF-vdW": -2.27}, {"member": "R = undecyl", "rev-vdW-DF2": -2.79, "r²SCAN+rVV10": -2.99, "optB88-vdW": -2.75, "BEEF-vdW": -2.72}, {"member": "R = biphenyl-4-yl", "note": "A proton has passed between the cell's heads, which hold 0 and 2 acidic H, so the equation gives only their average form.", "rev-vdW-DF2": -2.77, "r²SCAN+rVV10": -3.01, "optB88-vdW": -2.74, "BEEF-vdW": -2.72}, {"member": "R = dodecyl", "rev-vdW-DF2": -2.76, "r²SCAN+rVV10": -2.97, "optB88-vdW": -2.73, "BEEF-vdW": -2.7}, {"member": "R = octadecyl", "rev-vdW-DF2": -2.77, "r²SCAN+rVV10": -2.98, "optB88-vdW": -2.75, "BEEF-vdW": -2.71}], "agreement": {"margin": 0.3, "all methods": {"on_each_member's_sign": {"agree": 12, "disagree": 0}, "on_each_pair's_order": {"agree": 30, "disagree": 0, "too_close_to_tell": 36}}, "r²SCAN+rVV10 against rev-vdW-DF2": {"on_each_member's_sign": {"agree": 12, "disagree": 0}, "on_each_pair's_order": {"agree": 32, "disagree": 0, "too_close_to_tell": 34}, "mean_difference": -0.207, "mean_absolute_difference_as_percent_of_the_mean_size": 8.3, "mean_absolute_difference_in_changes_between_members_as_percent_of_their_mean_size": 4.6}, "optB88-vdW against rev-vdW-DF2": {"on_each_member's_sign": {"agree": 12, "disagree": 0}, "on_each_pair's_order": {"agree": 31, "disagree": 0, "too_close_to_tell": 35}, "mean_difference": 0.0308, "mean_absolute_difference_as_percent_of_the_mean_size": 1.2, "mean_absolute_difference_in_changes_between_members_as_percent_of_their_mean_size": 1.6}, "BEEF-vdW against rev-vdW-DF2": {"on_each_member's_sign": {"agree": 12, "disagree": 0}, "on_each_pair's_order": {"agree": 30, "disagree": 0, "too_close_to_tell": 36}, "mean_difference": 0.0767, "mean_absolute_difference_as_percent_of_the_mean_size": 3.1, "mean_absolute_difference_in_changes_between_members_as_percent_of_their_mean_size": 4.9}}}]}